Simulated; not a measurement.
{"formula": "Fr6OTe2", "space_group": "P-3m1", "property": "relaxed structure and formation energy", "method": {"name": "r²SCAN+rVV10", "program": "dft", "known_error": "On compounds with a large volume per atom in our tests, it missed measured formation enthalpies by 0.06 eV per atom and volumes by 1.7% on average."}, "notes": ["A learned potential took the relaxation's first steps, and DFT finished it. No distortion of lower symmetry was looked for, except any that an order of spins or orbitals brings, so the crystal may be unstable against one.", "The values with spin–orbit coupling rest on a further run, with no atom moved. All the others leave it out.", "The hull is built from a list of measured and predicted phases of these elements, in the same method. Most of those were relaxed by a learned potential and then loosely by DFT, which in a few left the potential's cell as it was.", "Our list of phases has no other structure of this formula, so none was compared.", "Nearly all the compounds of Fr from which the hull is built are copies of like elements' compounds, so a missing competing phase is likelier than usual.", "Francium has no stable isotope, so this crystal is radioactive.", "The gap in r²SCAN+rVV10 is typically 20 to 30% too narrow, by our tests."], "values": {"formation_energy_eV_per_atom": -1.196, "energy_above_hull_meV_per_atom": 0, "band_gap_eV": 1.63, "gap_is_direct": false, "least_direct_gap_eV": 1.76, "density_g_per_cm3": 6.76, "volume_Å3_per_atom": 43.96, "magnetic_order": "none", "formation_energy_with_spin_orbit_eV_per_atom": -1.205, "band_gap_with_spin_orbit_eV": 1.58, "least_direct_gap_with_spin_orbit_eV": 1.6, "dimensions_of_bonding": 3, "is_polar": false, "nearest_neighbours_Å": {"Fr–O": 2.9, "Fr–Te": 3.94}, "neighbours": {"Fr": "1 O at 2.90 Å, 4 Te (1 at 3.94, 2 at 4.14 and 1 at 4.21 Å) and 8 Fr at 3.99 to 4.27 Å", "O": "6 Fr at 2.90 Å [OFr₆ octahedron, angles 87 to 93°]", "Te": "12 Fr (3 at 3.94, 6 at 4.14 and 3 at 4.21 Å) [TeFr₁₂ anticuboctahedron]"}, "lowest_mixture_of_other_formulas": [{"formula": "Fr2Te", "space_group": "Pnma", "share_of_atoms": 0.667, "formation_energy_eV_per_atom": -1.177, "structure_is_by_analogy": true}, {"formula": "Fr2O", "space_group": "R-3m", "share_of_atoms": 0.333, "formation_energy_eV_per_atom": -1.147, "structure_is_by_analogy": true}], "energy_above_that_mixture_meV_per_atom": -29}, "structure": {"cell": {"a": 8.283, "c": 6.658}, "sites": [["Fr", "6i", 0.17, 0.83, 0.2368], ["O", "1a", 0, 0, 0], ["Te", "2d", "1/3", "2/3", 0.762]], "relaxed_in": "r²SCAN+rVV10", "before_relaxation": {"source": "a guess, made by putting other elements into another crystal's structure, with its cell estimated from like compounds, by learned potentials and a fit to DFT's volumes", "space_group": "P-3m1", "cell": {"a": 8.395, "c": 6.755}, "sites": [["Fr", "6i", 0.1713, 0.8287, 0.2302], ["O", "1a", 0, 0, 0], ["Te", "2d", "1/3", "2/3", 0.7482]]}}, "notes_on_the_results": {"notes": ["The formation energy is relative to bcc Fr (a calculated form, as the solid has never been made), O₂ molecules and trigonal Te.", "The relaxed crystal is itself among the listed phases, one built by analogy with a form of Cs₆OTe₂.", "No moments survive from a start with parallel spins.", "The band gap is indirect, from A to Γ. The least direct gap lies at Γ."]}, "run_times": {"relaxation_and_ground_state": ["The learned potential PET-MAD, first guess at the structure, which DFT may not use (9 atoms): 13 s on 4 vCPUs (AMD EPYC).", "r²SCAN+rVV10 single point, 2 runs (9 atoms): 31 s (18 k-points) and 79 s (36 k-points, spin-polarised) on 4 vCPUs (Intel Xeon).", "r²SCAN+rVV10 relaxation (9 atoms, 36 k-points, 8 steps): 3.4 min on 4 vCPUs (Intel Xeon).", "r²SCAN+rVV10 relaxation (9 atoms, 150 k-points, 2 steps): 37 s on 16 vCPUs (Intel Xeon).", "r²SCAN+rVV10 single point with band energies (9 atoms, 36 k-points, bands at 57 k-points): 31 s on 16 vCPUs (Intel Xeon).", "r²SCAN+rVV10 single point with band energies (9 atoms, 36 k-points, bands at 25 k-points): 51 s on 4 vCPUs (Intel Xeon).", "r²SCAN+rVV10+SOC single point with band energies (9 atoms, 18 k-points, bands at 10 k-points): 67 s on 16 vCPUs (Intel Xeon).", "Together these used 61 vCPU-minutes."]}}